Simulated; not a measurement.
{"material": "P-3m1 HfS₂(0001) on P6₃/mmc MoS₂(0001)", "family": "junctions of semiconductors and insulators", "design": {"substrate": "MoS2", "film": "HfS2", "fit": 1}, "method": "One abrupt interface between two stoichiometric slabs in vacuum, at 0 K, with the film strained to the substrate. Indices are on the axes of each space group's standard setting. Each crystal was relaxed beforehand in r²SCAN+rVV10 in VASP. The learned potential PET-MAD ranked its faces and endings, and with D3 chose the arrangement, and but for magnetic metals and some other magnets set the film's thinning and inner displacements and each slab's far face, which DFT holds as they are. r²SCAN+rVV10 in our DFT code (PAW, 480 eV, dipole correction) relaxed up to 6 Å on each side of the interface, and the same atoms of each slab alone, for up to three pairs of endings. The values are those of the pair with the highest work of separation less the cost of its two cuts, which is the potential's less what the bare slabs gain in DFT. Band edges are those of the unstrained bulk crystals in HSE06, plus any spin–orbit shift from r²SCAN in VASP, lined up by the atoms' potentials in each slab's middle, and followed to the interface along any field there.", "check_against_measurements": {"summary": "The valence offsets were compared with published measurements on 103 pairs, whatever face was measured, and the conduction offsets on 40, many of them derived from measured gaps. They were 0.91 and 0.93 eV off (root mean square). Half of the valence offsets were within 0.38 eV, but 19 missed by over 1 eV, and the worst by 3.9 eV. Sorted afterwards, those with a face that is said to be made neutral by a partly filled plane, or with a warning of a field, did no better than predicting no change, and those with a gap of over 6 eV were about 1.2 eV off. The work and the dipole are unchecked. About a fifth of the library was added after this comparison: most of its magnets, ordered alloys and semimetals, every crystal of over 24 atoms, and those with Pr, Nd or a noble gas.", "properties": {"valence offset": {"bar": "missed, with a mean error in a change of 0.92 eV, against a bar of 0.35 and 1.76 for predicting no change", "least_change_taken_as_resolved": "0.95 eV"}, "conduction offset": {"bar": "missed, with a mean error in a change of 0.70 eV, against a bar of 0.35 and 1.42 for predicting no change", "least_change_taken_as_resolved": "0.95 eV"}}}, "warnings": ["Nothing tests how far the two crystals would react in time, or whether this interface could be grown. Other faces, endings or oxygen contents can give very different values."], "substrate": {"formula": "MoS2", "space_group": "P6_3/mmc", "lattice_lengths_A": [3.175, 3.175, 12.402], "face": "(0001)", "cells_in_the_ending": 1, "outer_planes_before_relaxing": "S, Mo at 1.6 Å", "on_the_relaxed_bare_face": "each element's outermost atom lies at a depth of 0.0 Å for S and 1.6 Å for Mo", "hse06_gap_eV": 1.45, "r2scan_rvv10_gap_without_spin_orbit_coupling_eV": 1.01, "spin_orbit_coupling_included": true, "bare_ionisation_energy_eV": 5.73, "bare_electron_affinity_eV": 4.29}, "film": {"formula": "HfS2", "space_group": "P-3m1", "lattice_lengths_A": [3.63, 3.63, 5.885], "face": "(0001)", "cells_in_the_ending": 1, "outer_planes_before_relaxing": "S, Hf at 1.4 Å, S at 2.9 Å", "on_the_relaxed_bare_face": "each element's outermost atom lies at a depth of 0.0 Å for S and 1.4 Å for Hf", "note": "The lattice lengths are the unstrained crystal's, and the bare levels the strained film's.", "hse06_gap_eV": 1.85, "r2scan_rvv10_gap_without_spin_orbit_coupling_eV": 1.33, "spin_orbit_coupling_included": true, "bare_ionisation_energy_eV": 6.87, "bare_electron_affinity_eV": 5.02}, "fit": "3 cells of HfS₂(0001) on 4 of MoS₂(0001), with [01-10] along [11-20], in 34.9 Å² and 84 atoms; the film is strained by +1.0% and +1.0% in the plane and −0.5% along its normal", "values": {"valence_offset_eV": -1.12, "conduction_offset_eV": -0.72, "work_of_separation_J_per_m2": 0.28, "shortest_distance_across_A": 3.44, "interface_dipole_eV": 0.02, "alignment": "staggered (type II), with the lower conduction edge in HfS₂ and the higher valence edge in MoS₂"}, "standard_errors": {}, "definitions": {"valence_offset_eV": "The film's valence edge less the substrate's.", "conduction_offset_eV": "The film's conduction edge less the substrate's.", "work_of_separation_J_per_m2": "The energy to part the interface into two relaxed slabs, with the film still strained.", "shortest_distance_across_A": "The shortest distance between an atom of the substrate and one of the film.", "interface_dipole_eV": "How far joining raises the film's levels against the substrate's, from where a common vacuum level puts them."}, "search": ["the learned potential PET-MAD, with D3's dispersion, relaxed 32 placings, and has a work of separation of 0.34 J/m² for this one", "MoS₂ ends, before relaxing and in one cell of its face, in S, Mo at 1.6 Å", "HfS₂ ends, before relaxing and in one cell of its face, in S, Hf at 1.4 Å, S at 2.9 Å"], "other_endings": [], "bonding": "shortest distance across 3.44 Å (S–S, the film's atom first); contacts within 1.17 times their covalent radii and 0.7 Å of both atoms' shortest: none", "structure": {"cell_A": [[6.35, 0.0, 0.0], [-3.175, 5.499, 0.0], [0.0, 0.0, 60.48]], "symbols": "S Mo S S Mo S S Mo S S Mo S S Mo S S Mo S S Mo S S Mo S S Mo S S Mo S S Mo S S Mo S S Mo S S Mo S S Mo S S Mo S S Hf S S Hf S S Hf S S Hf S S Hf S S Hf S S Hf S S Hf S S Hf S S Hf S S Hf S S Hf S", "substrate_atoms": 48, "positions_from_the_learned_potential_A": [[1.59, 0.92, 7.6], [-0.0, 1.83, 9.16], [1.59, 0.92, 10.72], [-0.0, 1.83, 13.76], [1.59, 0.92, 15.32], [-0.0, 1.83, 16.88], [1.59, 0.92, 19.97], [-0.0, 1.83, 21.52], [1.59, 0.92, 23.08], [0.0, 1.83, 26.12], [1.59, 0.91, 27.67], [0.0, 1.83, 29.24], [-0.0, 3.67, 7.6], [-1.59, 4.58, 9.16], [-0.0, 3.67, 10.72], [-1.59, 4.58, 13.76], [-0.0, 3.67, 15.32], [-1.59, 4.58, 16.88], [-0.0, 3.67, 19.97], [-1.59, 4.58, 21.52], [-0.0, 3.67, 23.08], [-1.58, 4.58, 26.12], [0.01, 3.66, 27.67], [-1.58, 4.57, 29.23], [4.76, 0.92, 7.6], [3.17, 1.83, 9.16], [4.76, 0.92, 10.72], [3.17, 1.83, 13.76], [4.76, 0.92, 15.32], [3.17, 1.83, 16.88], [4.76, 0.92, 19.97], [3.17, 1.83, 21.52], [4.76, 0.92, 23.08], [3.18, 1.83, 26.12], [4.76, 0.92, 27.68], [3.17, 1.83, 29.23], [3.17, 3.67, 7.6], [1.59, 4.58, 9.16], [3.17, 3.67, 10.72], [1.59, 4.58, 13.76], [3.17, 3.67, 15.32], [1.59, 4.58, 16.88], [3.17, 3.67, 19.97], [1.59, 4.58, 21.52], [3.17, 3.67, 23.08], [1.59, 4.58, 26.12], [3.18, 3.66, 27.67], [1.6, 4.59, 29.23], [3.25, 3.63, 52.88], [-0.98, 3.62, 51.46], [4.31, 1.79, 50.04], [3.25, 3.63, 47.03], [-0.98, 3.63, 45.61], [4.31, 1.79, 44.19], [3.25, 3.63, 41.18], [-0.98, 3.63, 39.76], [4.31, 1.79, 38.34], [3.26, 3.63, 35.34], [-0.98, 3.63, 33.92], [4.32, 1.8, 32.5], [0.08, 5.46, 52.88], [2.19, 5.45, 51.46], [1.13, 3.62, 50.04], [0.08, 5.46, 47.03], [2.2, 5.46, 45.61], [1.14, 3.63, 44.19], [0.08, 5.46, 41.18], [2.2, 5.46, 39.76], [1.14, 3.63, 38.34], [0.08, 5.47, 35.33], [2.2, 5.46, 33.92], [1.14, 3.63, 32.5], [0.08, 1.79, 52.88], [2.19, 1.79, 51.46], [-2.04, 5.46, 50.04], [0.08, 1.8, 47.03], [2.2, 1.8, 45.61], [-2.04, 5.46, 44.19], [0.08, 1.8, 41.18], [2.2, 1.8, 39.76], [-2.04, 5.46, 38.34], [0.08, 1.8, 35.34], [2.2, 1.8, 33.92], [-2.04, 5.47, 32.5]], "relaxed_positions_A": [[1.59, 0.92, 7.6], [-0.0, 1.83, 9.16], [1.59, 0.92, 10.72], [0.0, 1.83, 13.76], [1.59, 0.92, 15.32], [0.0, 1.83, 16.88], [1.59, 0.92, 19.97], [0.0, 1.83, 21.52], [1.59, 0.92, 23.08], [0.0, 1.83, 26.13], [1.59, 0.91, 27.69], [0.0, 1.83, 29.25], [-0.0, 3.67, 7.6], [-1.59, 4.58, 9.16], [-0.0, 3.67, 10.72], [-1.59, 4.58, 13.76], [0.0, 3.67, 15.32], [-1.59, 4.58, 16.88], [0.0, 3.67, 19.97], [-1.59, 4.58, 21.52], [0.0, 3.67, 23.08], [-1.58, 4.58, 26.13], [0.0, 3.66, 27.69], [-1.58, 4.57, 29.24], [4.76, 0.92, 7.6], [3.17, 1.83, 9.16], [4.76, 0.92, 10.72], [3.17, 1.83, 13.76], [4.76, 0.92, 15.32], [3.17, 1.83, 16.88], [4.76, 0.92, 19.97], [3.17, 1.83, 21.52], [4.76, 0.92, 23.08], [3.17, 1.83, 26.13], [4.76, 0.92, 27.69], [3.17, 1.83, 29.24], [3.17, 3.67, 7.6], [1.59, 4.58, 9.16], [3.17, 3.67, 10.72], [1.59, 4.58, 13.76], [3.17, 3.67, 15.32], [1.59, 4.58, 16.88], [3.17, 3.67, 19.97], [1.59, 4.58, 21.52], [3.17, 3.67, 23.08], [1.59, 4.59, 26.13], [3.18, 3.67, 27.68], [1.59, 4.59, 29.24], [3.25, 3.63, 52.91], [-0.98, 3.62, 51.49], [4.31, 1.79, 50.07], [3.26, 3.63, 47.06], [-0.98, 3.63, 45.65], [4.31, 1.8, 44.23], [3.26, 3.63, 41.21], [-0.98, 3.63, 39.79], [4.31, 1.8, 38.37], [3.26, 3.63, 35.36], [-0.98, 3.63, 33.94], [4.32, 1.8, 32.52], [0.08, 5.46, 52.91], [2.19, 5.46, 51.49], [1.13, 3.63, 50.07], [0.08, 5.46, 47.06], [2.2, 5.46, 45.65], [1.14, 3.63, 44.23], [0.08, 5.46, 41.21], [2.2, 5.46, 39.79], [1.14, 3.63, 38.37], [0.08, 5.46, 35.36], [2.2, 5.47, 33.94], [1.14, 3.63, 32.52], [0.08, 1.8, 52.91], [2.19, 1.79, 51.49], [-2.04, 5.46, 50.07], [0.08, 1.8, 47.06], [2.2, 1.8, 45.65], [-2.04, 5.46, 44.23], [0.08, 1.8, 41.21], [2.2, 1.8, 39.79], [-2.04, 5.46, 38.37], [0.08, 1.8, 35.37], [2.2, 1.8, 33.94], [-2.04, 5.47, 32.52]], "largest_force_eV_per_A": 0.012}, "run_times": ["structure search with the learned potential PET-MAD and D3 (84 atoms): 88 s on 16 vCPUs (AMD EPYC).", "r²SCAN+rVV10 potentials and edges of a bulk crystal in our DFT code, 2 runs (3 to 6 atoms): 5 s each on 16 vCPUs (AMD EPYC, Intel Xeon).", "HSE06 band edges of a bulk crystal in our DFT code, 2 runs (3 to 6 atoms): 6 to 8 s each on 16 vCPUs (AMD EPYC).", "r²SCAN+rVV10 relaxation of a slab in our DFT code, 3 runs (36 to 84 atoms): 24 to 160 s each on 16 vCPUs (AMD EPYC, Intel Xeon).", "r²SCAN+rVV10 single point of a slab in our DFT code, 3 runs (36 to 84 atoms): 26 to 142 s each on 16 vCPUs (Intel Xeon)."]}